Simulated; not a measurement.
{"material": "amorphous Si₅₅Mg₄₅ oxynitride with 32% N", "family": "silicate, aluminate and oxynitride glasses", "design": {"Al": 0, "Mg": 45, "Sr": 0, "La": 0, "Y": 0, "Sc": 0, "Ta": 0, "Ti": 0, "nitrogen": 32}, "nominal_atomic_percent": {"Si": 23.54, "Mg": 19.26, "O": 38.89, "N": 18.3}, "method": "One small cell of this glass, which a learned potential quenched from the melt. r²SCAN in the DFT code relaxed the atoms without spin, in a cell whose volume the potential had set, and HSE06 was run on the result. A gap lies between a cell's highest filled and lowest empty levels at Γ, so tail and defect states count. The formation energy is from the elements' crystals and O₂ and N₂ molecules, with no correction. The quench is many orders of magnitude faster than any real melt's, and the glass has no hydrogen or pores, so a deposited film may be denser or lighter. This composition may crystallise, unmix or lose nitrogen when it is really melted.", "check_against_measurements": "None of these values has been checked against measurements.", "atoms_in_the_cell": {"Mg": 15, "N": 14, "O": 30, "Si": 18}, "shows_crystalline_order": false, "formation_energy_ev_per_atom": -2.305, "r2scan_gap_ev": 3.226, "hse06_gap_ev": 4.117, "relaxation": {"converged": true, "steps": 6, "energy_change_ev": -0.083, "largest_force_left_ev_per_angstrom": 0.032}, "structure_from_the_learned_potential": {"cubic_cell_side_angstrom": 9.723, "positions_angstrom": {"Mg": [[6.67, 8.969, 4.492], [9.148, 7.18, 3.121], [5.719, 0.556, 7.994], [3.599, 5.876, 7.601], [6.808, 7.502, 7.166], [2.765, 7.771, 3.336], [6.905, 2.677, 0.155], [7.397, 5.378, 5.215], [7.792, 5.923, 9.712], [3.583, 8.769, 6.172], [3.553, 2.937, 6.13], [9.244, 3.297, 7.571], [0.607, 2.245, 1.532], [5.639, 2.86, 3.649], [8.466, 0.979, 3.313]], "N": [[1.149, 9.217, 6.537], [4.014, 6.356, 9.619], [1.077, 7.259, 4.462], [4.165, 6.426, 2.764], [6.923, 0.617, 0.003], [4.552, 9.153, 0.679], [5.439, 2.051, 1.7], [1.08, 7.346, 8.739], [2.719, 1.296, 1.977], [3.542, 6.391, 5.43], [6.813, 2.618, 7.336], [8.916, 7.202, 6.615], [2.134, 0.184, 9.084], [1.698, 2.279, 7.152]], "O": [[7.051, 1.79, 4.559], [8.764, 8.877, 4.406], [8.915, 4.007, 5.65], [1.874, 5.791, 1.303], [4.788, 8.164, 7.74], [6.483, 4.403, 9.302], [6.624, 5.511, 7.005], [9.045, 1.477, 6.26], [6.089, 7.156, 4.822], [3.857, 2.301, 4.329], [1.92, 8.344, 1.5], [4.464, 4.112, 7.358], [3.607, 4.029, 1.602], [6.679, 9.549, 2.658], [9.304, 0.533, 1.575], [5.644, 4.666, 4.377], [1.43, 1.261, 4.527], [3.533, 2.341, 9.372], [1.527, 5.67, 6.803], [3.492, 9.391, 4.201], [6.773, 0.023, 6.397], [9.012, 2.354, 9.587], [9.217, 5.121, 8.486], [9.247, 6.962, 1.197], [3.96, 0.994, 7.122], [9.459, 2.886, 3.132], [8.616, 5.393, 3.587], [6.616, 7.431, 9.289], [1.448, 4.568, 4.385], [9.21, 9.519, 8.667]], "Si": [[8.601, 0.727, 0.112], [7.39, 1.565, 6.137], [4.856, 6.116, 4.29], [3.557, 5.668, 1.384], [5.911, 0.393, 1.359], [2.901, 1.128, 3.764], [0.072, 8.163, 5.519], [2.795, 1.492, 8.191], [4.999, 7.694, 9.372], [1.907, 5.944, 5.183], [1.065, 7.052, 0.707], [2.871, 9.577, 0.882], [6.073, 4.153, 7.705], [0.948, 8.972, 8.262], [0.926, 1.189, 6.098], [0.21, 6.285, 7.635], [9.547, 4.16, 4.152], [3.88, 2.501, 1.242]]}}, "structure_relaxed_by_dft": {"cubic_cell_side_angstrom": 9.723, "positions_angstrom": {"Mg": [[6.654, 8.972, 4.479], [9.151, 7.16, 3.124], [5.718, 0.515, 8.007], [3.636, 5.865, 7.593], [6.825, 7.488, 7.142], [2.766, 7.769, 3.34], [6.897, 2.683, 0.158], [7.393, 5.369, 5.206], [7.768, 5.948, 9.681], [3.546, 8.767, 6.201], [3.562, 2.936, 6.133], [9.201, 3.305, 7.581], [0.601, 2.255, 1.534], [5.631, 2.861, 3.644], [8.5, 0.964, 3.332]], "N": [[1.172, 9.219, 6.532], [4.018, 6.345, 9.611], [1.093, 7.253, 4.464], [4.167, 6.446, 2.766], [6.923, 0.636, 0.008], [4.552, 9.149, 0.679], [5.439, 2.05, 1.691], [1.068, 7.359, 8.745], [2.717, 1.293, 1.974], [3.56, 6.375, 5.443], [6.849, 2.621, 7.336], [8.922, 7.197, 6.605], [2.132, 0.19, 9.08], [1.686, 2.29, 7.149]], "O": [[7.044, 1.759, 4.542], [8.772, 8.871, 4.402], [8.915, 3.999, 5.662], [1.862, 5.801, 1.323], [4.743, 8.161, 7.742], [6.489, 4.412, 9.3], [6.628, 5.506, 6.994], [9.045, 1.442, 6.217], [6.093, 7.153, 4.822], [3.85, 2.295, 4.325], [1.929, 8.344, 1.495], [4.485, 4.086, 7.371], [3.615, 4.037, 1.625], [6.691, 9.529, 2.643], [9.302, 0.545, 1.575], [5.653, 4.667, 4.35], [1.429, 1.257, 4.524], [3.502, 2.372, 9.38], [1.524, 5.669, 6.813], [3.48, 9.385, 4.217], [6.768, 0.014, 6.402], [9.01, 2.359, 9.586], [9.214, 5.138, 8.495], [9.244, 6.978, 1.198], [3.97, 1.025, 7.157], [9.454, 2.885, 3.15], [8.627, 5.383, 3.6], [6.598, 7.45, 9.254], [1.451, 4.569, 4.398], [9.21, 9.557, 8.651]], "Si": [[8.6, 0.736, 0.118], [7.38, 1.558, 6.126], [4.863, 6.114, 4.282], [3.56, 5.688, 1.391], [5.91, 0.38, 1.358], [2.903, 1.119, 3.768], [0.08, 8.153, 5.512], [2.785, 1.507, 8.196], [4.984, 7.687, 9.359], [1.922, 5.936, 5.196], [1.057, 7.059, 0.711], [2.872, 9.571, 0.871], [6.097, 4.154, 7.703], [0.939, 8.981, 8.26], [0.929, 1.187, 6.097], [0.207, 6.29, 7.632], [9.554, 4.159, 4.177], [3.884, 2.513, 1.246]]}}, "run_times": ["a learned potential's quench at 7 K/ps in LAMMPS, 4 melts to a run, 4 runs (397 to 404 atoms): 4,536 to 4,929 s each on 4 vCPUs (AMD EPYC).", "a learned potential's quench of 6 small cells in LAMMPS (77 atoms): 355 s on 4 vCPUs (AMD EPYC).", "r²SCAN relaxation, 6 runs (77 atoms): 13 to 45 s each on 16 vCPUs (AMD EPYC).", "r²SCAN single point, 6 runs (77 atoms): 5 to 9 s each on 16 vCPUs (AMD EPYC).", "HSE06 single point, 6 runs (77 atoms): 15 to 44 s each on 16 vCPUs (AMD EPYC, Intel Xeon)."]}